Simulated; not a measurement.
{"film": "NiSi", "space_group": "Pnma (62)", "method": "Exact exchange with the random phase approximation (RPA) on PBEsol's orbitals, in our DFT code, on rev-vdW-DF2's structures, with a screening cutoff of 400 eV whose convergence wasn't tested. Fermi–Dirac smearing of 0.1 eV is roughly taken out by the mean of the energy and the free energy, which wasn't tested against narrower widths. The RPA's values haven't been checked against measurements. The functionals beside it: Plane-wave PAW DFT in our DFT code, with no Hubbard U or spin–orbit coupling. rev-vdW-DF2 made the structures, and the other functionals are single points on those. Each energy had a search for lower electronic states, and is extrapolated to no smearing. optB88-vdW is close kin to rev-vdW-DF2, so their agreement shows little, and RPBE has no dispersion, which leaves layered and molecular crystals strained or unbound. VASP repeats three of the functionals on the same structures and meshes, at 600 eV, with its GW datasets for the transition metals, as the lower of runs with and without spin.", "doubt": "It's counted from ferromagnetic Ni, for which the RPA is more doubtful.", "static_energy_of_formation_from_the_solid_elements_in_eV_an_atom": {"by_mesh": [{"k_meshes": {"NiSi": "4×6×4", "Ni": "10×10×10", "Si": "7×7×7"}, "RPA": -0.399}, {"k_meshes": {"NiSi": "6×8×5", "Ni": "13×13×13", "Si": "9×9×9"}, "RPA": -0.402}, {"k_meshes": {"NiSi": "7×10×6", "Ni": "16×16×16", "Si": "11×11×11"}, "RPA": -0.402}], "functionals": {"rev-vdW-DF2": -0.488, "r²SCAN+rVV10": -0.485, "optB88-vdW": -0.42, "RPBE": -0.467}, "functionals_in_VASP": {"rev-vdW-DF2": -0.501, "r²SCAN+rVV10": -0.482, "optB88-vdW": -0.425}}, "VASP's_as_a_percentage_of_dft's": {"rev-vdW-DF2": 102.7, "r²SCAN+rVV10": 99.4, "optB88-vdW": 101.2}, "functionals_as_percentages_of_the_RPA_on_its_finest_mesh": {"rev-vdW-DF2": 121, "r²SCAN+rVV10": 121, "optB88-vdW": 104, "RPBE": 116}, "structure_in_rev-vdW-DF2": {"cell": {"a_Å": 5.156, "b_Å": 3.364, "c_Å": 5.6, "alpha": 90.0, "beta": 90.0, "gamma": 90.0}, "fractional_positions": "Si 0.3194 0.7500 0.0844; Si 0.6806 0.2500 0.9156; Si 0.8194 0.7500 0.4156; Si 0.1806 0.2500 0.5844; Ni 0.0077 0.2500 0.1889; Ni 0.9923 0.7500 0.8111; Ni 0.5077 0.2500 0.3111; Ni 0.4923 0.7500 0.6889"}, "run_times": ["the RPA on PBEsol's orbitals, in our DFT code, 8 runs (1 to 8 atoms): 8 to 15 s each on one H100.", "the RPA on PBEsol's orbitals, in our DFT code (1 atoms): 17 s on one H200."]}